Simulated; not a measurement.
{"material": "Cc Cu₂SiS₃(010) on Fm-3m UN₂(110)", "family": "junctions of semiconductors and insulators", "design": {"substrate": "UN2", "film": "Cu2SiS3", "fit": 1}, "method": "One abrupt interface between two stoichiometric slabs in vacuum, at 0 K, with the film strained to the substrate. Indices are on the axes of each space group's standard setting. Each crystal was relaxed beforehand in r²SCAN+rVV10 in VASP. The learned potential PET-MAD ranked its faces and endings, and with D3 chose the arrangement, and but for magnetic metals and some other magnets set the film's thinning and inner displacements and each slab's far face, which DFT holds as they are. r²SCAN+rVV10 in our DFT code (PAW, 480 eV, dipole correction) relaxed up to 6 Å on each side of the interface, and the same atoms of each slab alone, for up to three pairs of endings. The values are those of the pair with the highest work of separation less the cost of its two cuts, which is the potential's less what the bare slabs gain in DFT. Band edges are those of the unstrained bulk crystals in HSE06, plus any spin–orbit shift from r²SCAN in VASP, lined up by the atoms' potentials in each slab's middle, and followed to the interface along any field there.", "check_against_measurements": {"summary": "The valence offsets were compared with published measurements on 103 pairs, whatever face was measured, and the conduction offsets on 40, many of them derived from measured gaps. They were 0.91 and 0.93 eV off (root mean square). Half of the valence offsets were within 0.38 eV, but 19 missed by over 1 eV, and the worst by 3.9 eV. Sorted afterwards, those with a face that is said to be made neutral by a partly filled plane, or with a warning of a field, did no better than predicting no change, and those with a gap of over 6 eV were about 1.2 eV off. The work and the dipole are unchecked. About a fifth of the library was added after this comparison: most of its magnets, ordered alloys and semimetals, every crystal of over 24 atoms, and those with Pr, Nd or a noble gas.", "properties": {"valence offset": {"bar": "missed, with a mean error in a change of 0.92 eV, against a bar of 0.35 and 1.76 for predicting no change", "least_change_taken_as_resolved": "0.95 eV"}, "conduction offset": {"bar": "missed, with a mean error in a change of 0.70 eV, against a bar of 0.35 and 1.42 for predicting no change", "least_change_taken_as_resolved": "0.95 eV"}}}, "known_limit": "Our DFT code often warns that a k-mesh, which is shifted off Γ, lacks the crystal's symmetry. For 107 bulk crystals with that warning, the HSE06 gaps were within 0.1 eV of VASP's. Its effect on the slabs is untested.", "warnings": ["Nothing tests how far the two crystals would react in time, or whether this interface could be grown. Other faces, endings or oxygen contents can give very different values."], "caution": "Some of these results are doubtful; see the notes after them.", "substrate": {"formula": "UN2", "space_group": "Fm-3m", "lattice_lengths_A": [5.252, 5.252, 5.252], "face": "(110)", "cells_in_the_ending": 1, "outer_planes_before_relaxing": "UN₂, UN₂ at 1.9 Å", "on_the_relaxed_bare_face": "each element's outermost atom lies at a depth of 0.0 Å for N and 0.1 Å for U", "hse06_gap_eV": 1.34, "r2scan_rvv10_gap_without_spin_orbit_coupling_eV": 0.86, "spin_orbit_coupling_included": true, "bare_ionisation_energy_eV": 4.62, "bare_electron_affinity_eV": 3.27}, "film": {"formula": "Cu2SiS3", "space_group": "Cc", "lattice_lengths_A": [6.284, 11.067, 6.266], "face": "(010)", "cells_in_the_ending": 1, "outer_planes_before_relaxing": "CuSiS₂, Cu₂S₂ at 1.9 Å", "on_the_relaxed_bare_face": "each element's outermost atom lies at a depth of 0.0 Å for S, 0.8 Å for Cu and 0.8 Å for Si", "note": "The lattice lengths are the unstrained crystal's, and the bare levels the strained film's.", "hse06_gap_eV": 2.51, "r2scan_rvv10_gap_without_spin_orbit_coupling_eV": 1.66, "spin_orbit_coupling_included": true, "bare_ionisation_energy_eV": 6.05, "bare_electron_affinity_eV": 3.54}, "fit": "1 cell of Cu₂SiS₃(010) on 2 of UN₂(110), with [100] along [1-1-2], in 39.0 Å² and 120 atoms; the film is strained by +3.2% and +1.1% in the plane and −1.7% along its normal", "values": {"valence_offset_eV": 0.49, "conduction_offset_eV": 1.65, "work_of_separation_J_per_m2": 2.1, "shortest_distance_across_A": 1.74, "interface_dipole_eV": 1.92, "alignment": "staggered (type II), with the lower conduction edge in UN₂ and the higher valence edge in Cu₂SiS₃"}, "standard_errors": {"valence_offset_eV": 0.2, "conduction_offset_eV": 0.2, "interface_dipole_eV": 0.2}, "definitions": {"valence_offset_eV": "The film's valence edge less the substrate's.", "conduction_offset_eV": "The film's conduction edge less the substrate's.", "work_of_separation_J_per_m2": "The energy to part the interface into two relaxed slabs, with the film still strained.", "shortest_distance_across_A": "The shortest distance between an atom of the substrate and one of the film.", "interface_dipole_eV": "How far joining raises the film's levels against the substrate's, from where a common vacuum level puts them.", "standard_errors": "Rough allowances for tied endings, a field in a slab, charge in r²SCAN's bands or a semimetal's gap on the k-mesh. They aren't statistical, and leave out the method's own error."}, "search": ["the learned potential PET-MAD, with D3's dispersion, relaxed 32 placings, and has a work of separation of 2.35 J/m² for this one", "UN₂ ends, before relaxing and in one cell of its face, in UN₂, UN₂ at 1.9 Å", "Cu₂SiS₃ ends, before relaxing and in one cell of its face, in CuSiS₂, Cu₂S₂ at 1.9 Å"], "other_endings": [], "bonding": "shortest distance across 1.74 Å (Si–N, the film's atom first); contacts within 1.17 times their covalent radii and 0.7 Å of both atoms' shortest: Si–N 5.1 per nm² at 1.74–1.83 Å, Cu–N 5.1 per nm² at 1.94–2.04 Å, S–U 5.1 per nm² at 2.80–2.81 Å", "structure": {"cell_A": [[3.714, 5.252, 0.0], [-3.714, 5.252, 0.0], [0.0, 0.0, 56.0]], "symbols": "U N N U N N U N N U N N U N N U N N U N N U N N U N N U N N U N N U N N U N N U N N U N N U N N U N N U N N U N N U N N U N N U N N U N N U N N S S Si Cu S Cu Cu S Cu Si S S S S Si Cu S Cu Cu S Cu Si S S S S Si Cu S Cu Cu S Cu Si S S S S Si Cu S Cu Cu S Cu Si S S", "substrate_atoms": 72, "positions_from_the_learned_potential_A": [[-1.85, 7.88, 6.93], [-0.0, 3.87, 6.76], [0.01, 1.38, 6.75], [-3.71, 5.25, 8.5], [-1.85, 6.56, 8.6], [1.86, 3.95, 8.6], [-1.86, 7.88, 10.46], [-0.0, 3.94, 10.43], [0.0, 1.31, 10.43], [0.0, 0.0, 12.25], [-1.86, 6.57, 12.25], [1.86, 3.94, 12.25], [1.86, 2.63, 14.11], [0.0, 3.94, 14.11], [0.0, 1.31, 14.11], [0.0, 0.0, 15.97], [-1.86, 6.57, 15.97], [1.86, 3.94, 15.97], [-1.86, 7.88, 17.82], [0.0, 3.94, 17.82], [0.0, 1.31, 17.82], [0.0, 0.0, 19.68], [-1.86, 6.57, 19.68], [1.86, 3.94, 19.68], [1.86, 2.63, 21.54], [0.0, 3.94, 21.54], [-0.0, 1.31, 21.54], [0.0, 10.5, 23.34], [-1.86, 6.59, 23.38], [1.86, 3.97, 23.31], [1.86, 2.64, 25.17], [0.05, 3.92, 25.15], [0.06, 1.3, 25.3], [-0.0, 10.49, 26.99], [-1.86, 6.55, 27.45], [1.86, 3.86, 27.03], [-1.85, 2.63, 6.93], [-0.0, 9.13, 6.76], [0.01, 6.63, 6.75], [0.0, 5.25, 8.5], [1.86, 6.56, 8.6], [-1.86, 3.95, 8.6], [-1.86, 2.63, 10.46], [-0.0, 9.19, 10.43], [0.0, 6.56, 10.43], [0.0, 5.25, 12.25], [1.86, 6.57, 12.25], [-1.86, 3.94, 12.25], [1.86, 7.88, 14.11], [0.0, 9.19, 14.11], [0.0, 6.57, 14.11], [0.0, 5.25, 15.97], [1.86, 6.57, 15.97], [-1.86, 3.94, 15.97], [-1.86, 2.63, 17.82], [0.0, 9.19, 17.82], [-0.0, 6.57, 17.82], [0.0, 5.25, 19.68], [1.86, 6.57, 19.68], [-1.86, 3.94, 19.68], [1.86, 7.88, 21.54], [0.0, 9.19, 21.54], [-0.0, 6.57, 21.54], [-0.0, 5.24, 23.34], [1.86, 6.59, 23.44], [-1.86, 3.96, 23.37], [-1.86, 2.63, 25.21], [-0.05, 9.17, 25.15], [-0.07, 6.54, 25.3], [0.0, 5.23, 26.99], [1.86, 6.43, 27.18], [-1.86, 4.05, 26.87], [-1.74, 6.18, 49.25], [1.76, 6.23, 49.14], [-0.0, 5.34, 48.5], [0.02, 0.14, 48.45], [0.02, 3.59, 47.36], [-1.84, 7.42, 47.31], [1.84, 7.5, 47.22], [-0.03, 8.87, 47.08], [-0.04, 4.89, 45.47], [0.11, 10.12, 45.41], [-1.94, 6.18, 45.37], [1.95, 6.15, 45.32], [0.08, 8.77, 43.64], [-0.09, 3.57, 43.56], [1.97, 7.52, 43.56], [-1.91, 7.51, 43.54], [1.81, 6.26, 41.88], [-0.06, 10.17, 41.8], [-0.06, 4.92, 41.72], [-1.9, 6.26, 41.64], [1.8, 7.51, 39.98], [-1.75, 7.52, 39.95], [-0.09, 8.82, 39.96], [0.08, 3.52, 39.88], [-1.78, 6.14, 38.21], [1.77, 6.2, 38.13], [0.12, 4.89, 38.12], [-0.05, 10.14, 38.1], [-0.04, 3.64, 36.44], [-1.92, 7.54, 36.36], [1.8, 7.55, 36.28], [-0.05, 8.89, 36.2], [-0.05, 4.89, 34.54], [0.11, 10.15, 34.52], [-1.95, 6.2, 34.52], [1.93, 6.14, 34.44], [0.07, 8.78, 32.78], [-0.08, 3.54, 32.74], [1.94, 7.53, 32.65], [-2.09, 7.27, 32.53], [1.81, 6.3, 30.97], [0.04, 10.37, 30.99], [-0.11, 5.07, 31.02], [-1.87, 6.34, 30.57], [-1.86, 2.66, 28.43], [1.85, 2.73, 28.4], [-0.06, 8.8, 29.31], [0.05, 3.55, 29.29]], "relaxed_positions_A": [[-1.85, 7.88, 6.93], [-0.0, 3.87, 6.76], [0.01, 1.38, 6.75], [-3.71, 5.25, 8.5], [-1.85, 6.56, 8.6], [1.86, 3.95, 8.6], [-1.86, 7.88, 10.46], [-0.0, 3.94, 10.43], [0.0, 1.31, 10.43], [0.0, 0.0, 12.25], [-1.86, 6.57, 12.25], [1.86, 3.94, 12.25], [1.86, 2.63, 14.11], [0.0, 3.94, 14.11], [0.0, 1.31, 14.11], [0.0, 0.0, 15.97], [-1.86, 6.57, 15.97], [1.86, 3.94, 15.97], [-1.86, 7.88, 17.82], [0.0, 3.94, 17.82], [0.0, 1.31, 17.82], [0.0, 0.0, 19.68], [-1.86, 6.57, 19.68], [1.86, 3.94, 19.68], [1.86, 2.63, 21.54], [0.0, 3.94, 21.54], [0.0, 1.31, 21.54], [0.0, 10.49, 23.38], [-1.86, 6.58, 23.4], [1.86, 3.96, 23.36], [1.86, 2.62, 25.24], [0.07, 3.91, 25.23], [0.07, 1.28, 25.34], [-0.01, 10.48, 27.05], [-1.86, 6.56, 27.49], [1.86, 3.87, 27.14], [-1.85, 2.63, 6.93], [-0.0, 9.13, 6.76], [0.01, 6.63, 6.75], [0.0, 5.25, 8.5], [1.86, 6.56, 8.6], [-1.86, 3.95, 8.6], [-1.86, 2.63, 10.46], [-0.0, 9.19, 10.43], [0.0, 6.56, 10.43], [0.0, 5.25, 12.25], [1.86, 6.57, 12.25], [-1.86, 3.94, 12.25], [1.86, 7.88, 14.11], [0.0, 9.19, 14.11], [0.0, 6.57, 14.11], [0.0, 5.25, 15.97], [1.86, 6.57, 15.97], [-1.86, 3.94, 15.97], [-1.86, 2.63, 17.82], [0.0, 9.19, 17.82], [0.0, 6.57, 17.82], [0.0, 5.25, 19.68], [1.86, 6.57, 19.68], [-1.86, 3.94, 19.68], [1.86, 7.88, 21.54], [0.0, 9.19, 21.54], [0.0, 6.57, 21.54], [-0.0, 5.24, 23.38], [1.86, 6.58, 23.46], [-1.86, 3.95, 23.42], [-1.86, 2.62, 25.25], [-0.07, 9.17, 25.23], [-0.07, 6.53, 25.33], [0.0, 5.22, 27.05], [1.86, 6.44, 27.17], [-1.86, 4.09, 26.87], [-1.74, 6.24, 49.29], [1.76, 6.29, 49.18], [-0.0, 5.4, 48.54], [0.02, 0.2, 48.49], [0.02, 3.65, 47.4], [-1.84, 7.48, 47.35], [1.84, 7.56, 47.27], [-0.03, 8.93, 47.13], [-0.04, 4.95, 45.52], [0.11, 10.18, 45.45], [-1.94, 6.24, 45.41], [1.95, 6.21, 45.36], [0.08, 8.83, 43.69], [-0.09, 3.63, 43.61], [1.97, 7.58, 43.6], [-1.91, 7.57, 43.58], [1.81, 6.33, 41.92], [-0.06, 10.23, 41.84], [-0.06, 4.98, 41.76], [-1.9, 6.32, 41.68], [1.8, 7.58, 40.02], [-1.75, 7.58, 40.0], [-0.09, 8.88, 40.0], [0.08, 3.58, 39.92], [-1.78, 6.21, 38.25], [1.77, 6.26, 38.17], [0.12, 4.95, 38.17], [-0.05, 10.2, 38.14], [-0.04, 3.7, 36.48], [-1.92, 7.6, 36.4], [1.8, 7.61, 36.32], [-0.05, 8.95, 36.24], [-0.05, 4.95, 34.59], [0.11, 10.21, 34.56], [-1.95, 6.26, 34.56], [1.93, 6.21, 34.48], [0.08, 8.84, 32.81], [-0.08, 3.6, 32.77], [1.95, 7.57, 32.7], [-2.0, 7.42, 32.56], [1.81, 6.34, 31.02], [0.05, 10.42, 31.01], [-0.12, 5.11, 31.03], [-1.87, 6.44, 30.59], [-1.87, 2.71, 28.38], [1.85, 2.7, 28.54], [-0.04, 8.85, 29.34], [0.02, 3.59, 29.32]], "largest_force_eV_per_A": 0.06}, "notes_on_the_results": {"warnings": ["In r²SCAN's narrower gaps the two crystals' bands overlap, so charge that passes between them may make the offsets too small."]}, "run_times": ["structure search with the learned potential PET-MAD and D3 (120 atoms): 197 s on 16 vCPUs (Intel Xeon).", "r²SCAN+rVV10 potentials and edges of a bulk crystal in our DFT code (3 atoms): 7 s on 16 vCPUs (AMD EPYC).", "HSE06 band edges of a bulk crystal in our DFT code (3 atoms): 11 s on 16 vCPUs (AMD EPYC).", "r²SCAN+rVV10 potentials and edges of a bulk crystal in our DFT code (12 atoms): 11 s on 16 vCPUs (AMD EPYC).", "HSE06 band edges of a bulk crystal in our DFT code (12 atoms): 19 s on 16 vCPUs (AMD EPYC).", "r²SCAN+rVV10 relaxation of a slab in our DFT code, 2 runs (72 to 120 atoms): 2,254 to 5,108 s each on 16 vCPUs (Intel Xeon).", "r²SCAN+rVV10 single point of a slab in our DFT code, 2 runs (72 to 120 atoms): 444 to 2,095 s each on 16 vCPUs (Intel Xeon).", "r²SCAN+rVV10 relaxation of a slab in our DFT code (48 atoms): 88 s on 16 vCPUs (Intel Xeon).", "r²SCAN+rVV10 single point of a slab in our DFT code (48 atoms): 27 s on 16 vCPUs (Intel Xeon)."]}